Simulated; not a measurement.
{"subject": "Segregation of Ge to the (11-21)[1-100] symmetric tilt boundary of Ru (hcp)", "series": ["Guests at the (11-21)[1-100] symmetric tilt boundary of Ru (hcp), in which the guest changes", "Ge at the grain boundaries of Ru (hcp), in which the boundary changes", "Ge at the (11-21)[1-100] symmetric tilt boundary of hcp metals, in which the host changes"], "method": "Plane-wave PAW r²SCAN, at a cutoff of 450 eV, with no spin–orbit coupling, zero-point energy or entropy. The periodic cell has 160 sites and one guest for every 0.84 nm² of the boundary, 9.4 Å from its images. Its size is fixed, and its second boundary, whose atoms are held, is 12.9 Å away. The learned potential PET-MAD proposed forms at the boundary from 21 starts. r²SCAN relaxed 6 of those forms, mostly the likeliest to be lowest. The perfect crystal, in a cell of 96 sites, was searched likewise. The starts had the guest both on sites and in holes, and an atom that it replaces goes to the perfect crystal. A guest beside a vacancy wasn't tried, and a large one may lie lower there. Relaxations ran to 0.015 eV/Å, looser than the program's default, on 5 k-points with a Gaussian smearing of 0.25 eV. Each energy is a single point on 29 k-points, at a smearing of 0.15 eV, with a search for lower electronic states, extrapolated to no smearing. In those the program solves a few k-points and interpolates to the rest, which isn't its default, and the search's trials take a coarser mesh. The other cells' meshes are about as dense. The other methods are such single points on r²SCAN's lowest structures, scaled to their own volume of Ru: PBEsol (360 eV, lengths × 0.9954) and RPBE (360 eV, lengths × 1.0116). Neighbours are an element's atoms up to 1.25 times as far as its nearest. A segregation energy is a form's energy less that of the guest's lowest form in the perfect crystal, so a negative one means that the boundary binds it. Whether the guest would dissolve or precipitate isn't tested.", "known_errors": "In our tests on 14 cases in metals, twice the area moved the lowest segregation energy by 0.04 eV on average (6% of the mean size, and at most 0.20 eV), and the change in the work of separation by 0.05 eV on average (5% of the mean size, and at most 0.39 eV). Harder searches on other potentials found a form over 0.05 eV lower, in the bulk or at the boundary, in none of 40 random cases, and on the faces in 1 of 40.", "lab_check": "This sort missed its lab check, of segregation energies in metals. Differences between guests' enthalpies in one metal were off by 0.43 eV, or 139% of their measured size. The median of three of our higher-energy boundaries stood for a polycrystal. Ours is the lowest site's energy at 0 K, while a measurement is made hot, and averages over many sites.", "clean_boundary": {"method": "r²SCAN", "crystal": "hcp", "disorientation_deg": 35.21, "energy_J_m2": 0.995, "excess_volume_A": 0.05, "work_of_separation_J_m2": 6.13, "roomiest_hole_radius_A": 1.89, "roomiest_hole_radius_in_the_bulk_A": 1.89, "repeat_in_coincidence_cells": 1, "found_by": "A search of 2,897 trials on interatomic potentials, ranked by the learned PET-MAD, varied the grains' slide, the boundary's number of atoms and its repeat, at the crystal's composition. r²SCAN relaxed the lowest candidates, and this is the lowest of those that ended soundly, or the simplest that ties with it."}, "in_the_perfect_crystal": [{"form": "in place of Ru", "r²SCAN": {"site_without_the_guest": {"neighbours": "12 Ru at a mean 2.67 Å", "Voronoi_volume_A3": 13.5}, "guest_to_neighbours_A": {"Ru": [2.66, 2.66, 2.66, 2.66, 2.66, 2.66, 2.73, 2.73, 2.73, 2.73, 2.73, 2.73]}, "guest_Voronoi_volume_A3": 13.9, "largest_move_of_the_host_A": 0.03, "guest_Bader_charge_e": 0.19}}], "at_the_boundary": [{"form": "in place of Ru, 0.7 Å from the plane", "such_places_per_nm2": 9.55, "r²SCAN": {"site_without_the_guest": {"neighbours": "12 Ru at a mean 2.71 Å", "Voronoi_volume_A3": 13.7}, "guest_to_neighbours_A": {"Ru": [2.5, 2.53, 2.56, 2.6, 2.68, 2.7, 2.7, 2.7, 2.72, 2.86, 2.99, 3.11]}, "guest_Voronoi_volume_A3": 13.9, "largest_move_of_the_host_A": 0.1, "guest_Bader_charge_e": 0.21, "segregation_energy_eV": -0.72}}, {"form": "in place of Ru, on the plane", "such_places_per_nm2": 4.77, "r²SCAN": {"site_without_the_guest": {"neighbours": "12 Ru at a mean 2.70 Å", "Voronoi_volume_A3": 13.7}, "guest_to_neighbours_A": {"Ru": [2.52, 2.52, 2.59, 2.59, 2.64, 2.64, 2.74, 2.74, 2.81, 2.81, 2.96, 2.97]}, "guest_Voronoi_volume_A3": 13.8, "largest_move_of_the_host_A": 0.11, "guest_Bader_charge_e": 0.19, "segregation_energy_eV": -0.67}}, {"form": "in place of Ru, 1.3 Å from the plane (the roomiest site)", "such_places_per_nm2": 9.55, "r²SCAN": {"site_without_the_guest": {"neighbours": "12 Ru at a mean 2.70 Å", "Voronoi_volume_A3": 13.7}, "guest_to_neighbours_A": {"Ru": [2.51, 2.53, 2.54, 2.63, 2.67, 2.69, 2.69, 2.71, 2.75, 2.77, 3.01]}, "guest_Voronoi_volume_A3": 13.9, "largest_move_of_the_host_A": 0.16, "guest_Bader_charge_e": 0.22, "segregation_energy_eV": -0.67}}, {"form": "in place of Ru, 1.9 Å from the plane", "such_places_per_nm2": 9.55, "r²SCAN": {"site_without_the_guest": {"neighbours": "12 Ru at a mean 2.68 Å", "Voronoi_volume_A3": 13.6}, "guest_to_neighbours_A": {"Ru": [2.51, 2.58, 2.59, 2.63, 2.68, 2.68, 2.69, 2.69, 2.72, 2.74, 3.01, 3.02]}, "guest_Voronoi_volume_A3": 13.8, "largest_move_of_the_host_A": 0.3, "guest_Bader_charge_e": 0.21, "segregation_energy_eV": -0.38}}, {"form": "in place of Ru, 2.6 Å from the plane (the tightest site)", "such_places_per_nm2": 9.55, "r²SCAN": {"site_without_the_guest": {"neighbours": "12 Ru at a mean 2.67 Å", "Voronoi_volume_A3": 13.4}, "guest_to_neighbours_A": {"Ru": [2.63, 2.65, 2.65, 2.66, 2.66, 2.69, 2.69, 2.7, 2.72, 2.74, 2.75, 2.8]}, "guest_Voronoi_volume_A3": 13.8, "largest_move_of_the_host_A": 0.1, "guest_Bader_charge_e": 0.18, "segregation_energy_eV": -0.15}}, {"form": "in place of Ru, 3.2 Å from the plane", "such_places_per_nm2": 9.55, "r²SCAN": {"site_without_the_guest": {"neighbours": "12 Ru at a mean 2.67 Å", "Voronoi_volume_A3": 13.4}, "guest_to_neighbours_A": {"Ru": [2.62, 2.63, 2.64, 2.64, 2.67, 2.7, 2.71, 2.71, 2.72, 2.73, 2.73, 2.8]}, "guest_Voronoi_volume_A3": 13.8, "largest_move_of_the_host_A": 0.11, "guest_Bader_charge_e": 0.19, "segregation_energy_eV": -0.07}}], "lowest_form": {"segregation_energy_eV": {"r²SCAN": -0.72, "PBEsol": -0.73, "RPBE": -0.67}, "agreement": "The methods agree on the sign. In r²SCAN, PBEsol and RPBE the boundary binds the guest. They span 0.06 eV, or 8% of the largest."}, "cohesion": {"method": "The cell is parted at the weakest cut that was found for the clean boundary (others may be as weak) by 13 Å of vacuum, with a dipole correction, and relaxed. The change in the work of separation is the guest's energy on the faces less that in its lowest form at the boundary (Rice and Wang's measure), so a positive one strengthens it and a negative one embrittles it. This is ideal brittle parting, with no plasticity, and it matters only as far as the guest gathers there. r²SCAN relaxed 3 of the potential's forms on the faces.", "lab_check": "This sort passed its lab check, of the sign of a guest's effect on cohesion in metals. Most of those measurements are loose, and the size of the change is unchecked.", "doubts": ["Some of these results are doubtful; see the notes after them."], "with_the_guest_in_its_lowest_form_on_or_just_under_either_face": {"form": "added, 0.7 Å beyond the outermost plane of a face", "r²SCAN": {"guest_to_neighbours_A": {"Ru": [2.56, 2.59, 2.61, 2.61, 2.63, 2.68]}, "largest_move_of_the_host_A": 0.07, "guest_Bader_charge_e": 0.02, "change_in_work_function_eV": 0.15, "segregation_energy_eV": -2.55}, "change_in_work_of_separation_eV_per_guest": {"r²SCAN": -1.83, "PBEsol": -1.87, "RPBE": -1.7}, "at_this_coverage": {"r²SCAN": {"J_m2": -0.35, "percent_of_the_clean_work": -5.7}}, "agreement": "The methods agree on the sign. In r²SCAN, PBEsol and RPBE it lowers the work of separation of the boundary. They span 0.17 eV, or 9% of the largest."}, "with_the_guest_left_where_that_cut_finds_it": {"form": "in place of Ru, in the outermost plane of a face", "r²SCAN": {"site_without_the_guest": {"neighbours": "6 Ru at a mean 2.59 Å"}, "guest_to_neighbours_A": {"Ru": [2.57, 2.57, 2.58, 2.61, 2.61, 2.7]}, "largest_move_of_the_host_A": 0.07, "guest_Bader_charge_e": 0.03, "change_in_work_function_eV": 0.1, "segregation_energy_eV": -2.53}, "change_in_work_of_separation_eV_per_guest": {"r²SCAN": -1.81, "PBEsol": -1.86, "RPBE": -1.68}, "at_this_coverage": {"r²SCAN": {"J_m2": -0.35, "percent_of_the_clean_work": -5.6}}, "agreement": "The methods agree on the sign. In r²SCAN, PBEsol and RPBE it lowers the work of this parting, which isn't the easiest. They span 0.18 eV, or 10% of the largest."}, "notes_on_the_results": {"doubts": ["In r²SCAN, on the faces, the cell without the guest is magnetic, which may be an artefact."]}}, "structure": {"about": "The lowest form at the boundary, relaxed in r²SCAN, in Å, from the guest outwards. The boundary is normal to z.", "cell": [[9.367, 0.0, 0.0], [-4.684, 8.943, 0.0], [0.0, 0.0, 25.881]], "atoms": "Ge 0.00 0.00 0.00; Ru -2.10 -0.01 1.35; Ru 1.39 2.02 -0.63; Ru 1.25 -2.12 0.70; Ru 2.23 -0.44 -1.26; Ru -0.97 1.63 -1.90; Ru -0.97 -2.45 -0.58; Ru -0.15 -0.83 -2.57; Ru 0.26 -0.41 2.66; Ru -1.11 2.38 0.71; Ru -2.51 -0.46 -1.29; Ru 2.60 0.02 1.46; Ru 1.12 2.05 2.05; Ru -1.24 -2.43 2.05; Ru 1.41 1.20 -3.18; Ru 1.38 -2.86 -1.90; Ru -1.25 1.63 3.30; Ru -3.29 2.01 -0.64; Ru -3.45 -2.14 0.69; Ru -0.12 4.02 -1.22; Ru 3.72 1.63 -1.90; Ru 1.10 -2.83 3.31; Ru 3.72 -2.45 -0.61; Ru -2.05 -0.81 3.94; Ru 2.19 -1.24 -3.83; Ru -3.57 2.04 2.03; Ru 4.60 0.01 -0.01; Ru -0.93 0.79 -4.48; Ru -0.93 -3.28 -3.18; Ru 3.44 -2.43 2.06; Ru 0.22 -4.47 1.44; Ru -3.27 1.21 -3.19; Ru -2.50 -1.24 -3.84; Ru 2.63 -0.81 3.96; Ru 1.07 1.22 4.60; Ru 2.19 3.65 -2.54; Ru 2.25 -4.46 -0.02; Ru -0.15 3.23 -3.83; Ru 3.44 1.64 3.33; Ru -2.49 3.66 -2.54; Ru -4.42 -0.41 2.64; Ru 4.55 -0.82 -2.52; Ru -2.10 4.06 2.65; Ru -0.15 -1.65 -5.11; Ru 0.29 -1.22 5.23; Ru 0.28 3.67 3.96; Ru -1.28 -3.26 4.60; Ru 3.75 0.79 -4.48; Ru 3.75 -3.27 -3.17; Ru 1.41 0.38 -5.76; Ru -3.61 1.21 4.59; Ru 1.41 -3.68 -4.48; Ru -1.27 0.80 5.89; Ru 2.20 2.82 -5.12; Ru -5.79 2.35 0.73; Ru -2.49 2.82 -5.13; Ru -4.79 4.04 -1.23; Ru -2.05 3.24 5.24; Ru 3.41 -3.26 4.60; Ru -3.28 0.38 -5.76; Ru 2.63 3.24 5.25; Ru 4.91 -4.45 1.44; Ru -0.14 2.42 -6.40; Ru 3.41 0.80 5.90; Ru -4.40 3.66 3.96; Ru -4.84 3.23 -3.83; Ru 6.06 -2.87 -1.91; Ru 1.07 -3.67 5.90; Ru -2.06 -1.64 6.54; Ru 4.54 -1.65 -5.13; Ru 2.20 -2.05 -6.40; Ru -0.93 -0.03 -7.04; Ru -0.93 -4.09 -5.76; Ru 0.28 2.83 6.54; Ru -2.49 -2.06 -6.40; Ru 2.63 -1.64 6.54; Ru 5.78 -2.83 3.32; Ru 1.07 0.39 7.18; Ru 4.98 -1.23 5.25; Ru 3.76 -0.02 -7.05; Ru 3.75 -4.09 -5.76; Ru -3.61 0.39 7.18; Ru -0.14 -2.46 -7.69; Ru 0.28 -2.04 7.81; Ru 2.20 2.01 -7.69; Ru 6.94 -4.47 -0.02; Ru -2.48 2.01 -7.69; Ru -6.78 4.07 2.66; Ru -1.27 -4.08 7.18; Ru -4.83 2.42 -6.40; Ru -4.40 2.83 6.54; Ru 6.09 -3.69 -4.48; Ru -2.06 2.43 7.81; Ru 1.42 4.45 -7.04; Ru 1.42 -0.43 -8.35; Ru -1.28 -0.01 8.46; Ru 2.62 2.43 7.81; Ru 3.41 -4.08 7.18; Ru -3.27 4.45 -7.04; Ru -3.26 -0.43 -8.35; Ru 5.75 -3.67 5.90; Ru 3.40 -0.01 8.46; Ru -0.14 1.59 -8.98; Ru 4.54 -2.47 -7.69; Ru -0.92 4.04 -8.35; Ru 0.28 2.01 9.11; Ru 4.96 -2.04 7.81; Ru 1.06 4.46 8.46; Ru -2.06 -2.46 9.11; Ru 2.21 -2.88 -8.98; Ru -0.95 -0.86 -9.63; Ru -2.48 -2.88 -8.98; Ru 2.62 -2.46 9.11; Ru 1.06 -0.43 9.76; Ru -3.62 4.46 8.46; Ru -4.40 2.02 9.11; Ru -4.82 1.59 -8.99; Ru 3.73 -0.86 -9.63; Ru 1.39 3.61 -9.63; Ru -3.63 -0.43 9.76; Ru 2.25 1.20 -10.29; Ru -2.44 1.20 -10.29; Ru -1.29 4.04 9.76; Ru -2.07 1.59 10.40; Ru 0.27 -2.88 10.40; Ru -3.29 3.61 -9.63; Ru -0.09 -3.28 -10.29; Ru -5.60 4.04 -8.35; Ru 2.61 1.59 10.40; Ru 1.40 -1.26 -10.90; Ru -1.26 -0.86 11.04; Ru -0.94 3.21 -10.90; Ru -3.29 -1.26 -10.90; Ru -0.07 0.77 -11.51; Ru 3.43 -0.86 11.04; Ru 1.09 3.62 11.04; Ru 4.59 -3.28 -10.29; Ru 0.23 1.20 11.70; Ru 4.96 -2.88 10.40; Ru -5.97 4.04 9.76; Ru -3.60 3.62 11.04; Ru 2.27 -3.71 -11.51; Ru -2.41 -3.71 -11.51; Ru -2.11 -3.28 11.70; Ru -1.10 -1.57 -12.23; Ru 1.08 -1.26 12.31; Ru 2.57 -3.28 11.70; Ru -4.75 0.77 -11.51; Ru -4.45 1.20 11.70; Ru 1.24 2.91 -12.23; Ru -5.63 3.21 -10.90; Ru -1.26 3.21 12.31; Ru 3.58 -1.57 -12.23; Ru -3.60 -1.26 12.31; Ru -3.44 2.91 -12.23; Ru -2.14 0.77 12.92; Ru 2.55 0.77 12.92; Ru 0.21 -3.71 12.92; Ru -5.94 3.21 12.31; Ru 4.89 -3.71 12.92"}, "run_times": ["relaxations with the learned potential PET-MAD, which propose the guest's sites, 3 runs (96 to 160 atoms): 141 to 163 s each on 16 vCPUs (AMD EPYC, Intel Xeon).", "r²SCAN relaxation, 3 runs (96 to 97 atoms): 79 to 244 s each on 8 vCPUs (AMD EPYC, Intel Xeon).", "r²SCAN single point, with a search for lower electronic states, in the DFT code, 2 runs (96 atoms): 659 to 893 s each on 8 vCPUs (AMD EPYC).", "PBEsol stresses of the perfect crystal, for its lattice, in the DFT code (2 atoms): 13 s on 16 vCPUs (AMD EPYC).", "PBEsol single point, with a search for lower electronic states, in the DFT code, 2 runs (96 atoms): 295 to 774 s each on 8 vCPUs (AMD EPYC, Intel Xeon).", "RPBE stresses of the perfect crystal, for its lattice, in the DFT code (2 atoms): 13 s on 16 vCPUs (AMD EPYC).", "RPBE single point, with a search for lower electronic states, in the DFT code, 2 runs (96 atoms): 255 to 1,174 s each on 8 vCPUs (AMD EPYC, Intel Xeon).", "r²SCAN relaxation, 3 runs (160 atoms): 11 to 89 s each on one H200.", "r²SCAN relaxation, 7 runs (160 atoms): 227 to 535 s each on 16 vCPUs (AMD EPYC, Intel Xeon).", "r²SCAN single point, with a search for lower electronic states, in the DFT code, 3 runs (160 atoms): 60 to 249 s each on one H200.", "r²SCAN single point, with a search for lower electronic states, in the DFT code, 6 runs (160 atoms): 980 to 4,718 s each on 16 vCPUs (AMD EPYC, Intel Xeon, Intel Xeon 6975P-C).", "PBEsol single point, with a search for lower electronic states, in the DFT code, 3 runs (160 to 161 atoms): 29 to 61 s each on one H100.", "PBEsol single point, with a search for lower electronic states, in the DFT code, 2 runs (160 atoms): 25 to 104 s each on one H200.", "RPBE single point, with a search for lower electronic states, in the DFT code, 4 runs (160 to 161 atoms): 29 to 104 s each on one H100.", "r²SCAN relaxation, in which at least one calculation stopped for want of memory, 3 runs: 4,341 to 6,199 s each on 16 vCPUs (Intel Xeon, Intel Xeon 6975P-C, Intel Xeon Platinum 8488C).", "r²SCAN relaxation, 7 runs (160 to 161 atoms): 36 to 135 s each on one H100.", "r²SCAN single point, with a search for lower electronic states, in the DFT code, 4 runs (160 to 161 atoms): 216 to 271 s each on one H100.", "RPBE single point, with a search for lower electronic states, in the DFT code (160 atoms): 42 s on one H200."]}